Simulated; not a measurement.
{"formula": "Sr4V2O9", "space_group": "P-3c1", "property": "pair of antisites", "of": {"defect": "Sr and V on each other's sites", "charge": 0}, "method": {"name": "r²SCAN supercell, relaxed in a fixed cell", "program": "dft", "known_error": "It wasn't checked against measurement; in our tests larger cells changed it by up to 0.52 eV, and may change it by more where the two atoms aren't neighbours or leave their sites."}, "notes": ["Only the neutral defect was calculated, though in a crystal with a gap a charged one may cost less.", "An element's sites are numbered in the order in which the structure lists them.", "The remaining notes are on the crystal's structure and ground state.", "In our tests on thirteen oxides of pentavalent V, the gap in r²SCAN was from 13% narrower than the measured one to 30% wider, and more often wider."], "structure": {"cell": {"a": 5.773, "c": 14.731}, "sites": [["Sr", "4d", "1/3", "2/3", 0.035], ["Sr", "4d", "1/3", "2/3", 0.2995], ["V", "4c", 0, 0, 0.1499], ["O", "6f", 0.243, 0, 0.25], ["O", "12g", 0.0472, 0.2957, 0.9062]], "relaxed_in": "r²SCAN", "starting_structure": "a guess, made by putting other elements into a known structure and scaling its cell"}, "values": {"energy_to_exchange_two_nearby_atoms_eV": null}, "ground_state": {"method": "r²SCAN", "program": "dft", "energy_above_hull_meV_per_atom": 233, "magnetic_order": "none"}, "notes_on_the_results": {"notes": ["Its energy isn't settled. Of the 40 atoms over 5.5 Å away, it moves 29 by more than the 0.5 Å that is allowed. The largest such move is O's 1.47 Å, so the supercell may be too small for it, or the crystal unstable. The crystal itself has a lower form, into which the defect lets it relax. With both atoms back on their own sites, the supercell of 90 atoms relaxes to 102 meV per atom under the crystal, or 9.16 eV in all. There O has moved furthest, by 1.75 Å, and to within 0.1 Å the space group is P1. In a supercell of 90 atoms that repeats every 10.0 Å, the calculation gave 1.63 eV for the exchange of Sr2–V (3.42 Å). The swap is set against the supercell relaxed without it, which lies 9.16 eV under the undistorted crystal. A lone swap's energy in this crystal may be very different, so nothing here counts as a value. A learned potential (PET-OMat) gave DFT its first guess."]}, "run_times": {"this_property": ["The learned potential PET-OMat, relaxations of a supercell with an antisite pair (90 atoms, 2 defect positions): 4.3 min on 16 vCPUs (AMD EPYC).", "r²SCAN relaxation in a fixed cell, 2 runs (90 atoms, 2×2×2 k-mesh, 16 steps): 1.9 to 2.0 min each on 16 vCPUs (AMD EPYC).", "r²SCAN single point, 4 runs (90 atoms): from 55 s (2×2×2 k-mesh, spin-polarised) to 61 s (18 k-points) on 16 vCPUs (AMD EPYC), summing to 3.9 min.", "r²SCAN single point, 2 runs (30 atoms): 14 s (24 k-points) and 18 s (54 k-points) on 4 vCPUs (AMD EPYC).", "Together these used 3.3 vCPU-hours.", "Its runs, timed or not, include those on the perfect crystal."]}}